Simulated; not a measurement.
{"series": "The ideal strength of D0a crystals in tension along [1 0 0]", "what_changes": "the crystal", "about": "These values are gathered from the members' own records, and the series may have further members that aren't given here. A pair of members is compared in the methods that have both. The methods disagree on it if two put it in opposite orders, each by more than any stated margin, and it's otherwise too close to tell if one is within that margin. Signs are counted likewise. A percentage is null where the mean size is within the margin. Agreement between methods doesn't show that they're right.", "quantities": [{"quantity": "the peak stress, in GPa", "methods_and_checks": ["The ideal strength is the first peak of the true stress against the engineering strain, along a path that keeps the cell's periodicity and the symmetry that the load leaves. It is an upper bound for a crystal with no defects, and real ones usually fail far below it. Each functional followed its own path in VASP 6.6.1 (a patched build). On the cases calculated so far, the main method missed its check against published measurements, most of them taken from abstracts or at second hand: the limit in tension should be at least the strength of the best whiskers, nanowires and sheets, and was 2.4 times that at the median of 31 axes. But it was over 10% below in 5, mostly fcc metals along [1 1 0], whose measurements are themselves doubtful. Over all, the order was right in 84% of the pairs whose measurements differ by over 30%."], "members": [{"member": "D0a Cu3Sn", "r2SCAN": 5.92, "PBEsol": 6.16, "RPBE": 4.92}, {"member": "D0a Ag3Sn", "r2SCAN": 2.75, "PBEsol": 3.17, "RPBE": 2.12}], "agreement": {"margin": 0.2, "all methods": {"on_each_member's_sign": {"agree": 2, "disagree": 0}, "on_each_pair's_order": {"agree": 1, "disagree": 0}}, "PBEsol against r2SCAN": {"on_each_member's_sign": {"agree": 2, "disagree": 0}, "on_each_pair's_order": {"agree": 1, "disagree": 0}, "mean_difference": 0.33, "mean_absolute_difference_as_percent_of_the_mean_size": 7.6, "mean_absolute_difference_in_changes_between_members_as_percent_of_their_mean_size": 5.7}, "RPBE against r2SCAN": {"on_each_member's_sign": {"agree": 2, "disagree": 0}, "on_each_pair's_order": {"agree": 1, "disagree": 0}, "mean_difference": -0.815, "mean_absolute_difference_as_percent_of_the_mean_size": 18.8, "mean_absolute_difference_in_changes_between_members_as_percent_of_their_mean_size": 11.7}}}, {"quantity": "the strain at the peak, in per cent", "methods_and_checks": ["The ideal strength is the first peak of the true stress against the engineering strain, along a path that keeps the cell's periodicity and the symmetry that the load leaves. It is an upper bound for a crystal with no defects, and real ones usually fail far below it. Each functional followed its own path in VASP 6.6.1 (a patched build). On the cases calculated so far, the main method missed its check against published measurements, most of them taken from abstracts or at second hand: the limit in tension should be at least the strength of the best whiskers, nanowires and sheets, and was 2.4 times that at the median of 31 axes. But it was over 10% below in 5, mostly fcc metals along [1 1 0], whose measurements are themselves doubtful. Over all, the order was right in 84% of the pairs whose measurements differ by over 30%."], "members": [{"member": "D0a Cu3Sn", "r2SCAN": 10.0, "PBEsol": 10.0, "RPBE": 10.0}, {"member": "D0a Ag3Sn", "r2SCAN": 9.3, "PBEsol": 10.0, "RPBE": 9.4}], "agreement": {"margin": 2.0, "all methods": {"on_each_member's_sign": {"agree": 2, "disagree": 0}, "on_each_pair's_order": {"agree": 0, "disagree": 0, "too_close_to_tell": 1}}, "PBEsol against r2SCAN": {"on_each_member's_sign": {"agree": 2, "disagree": 0}, "on_each_pair's_order": {"agree": 0, "disagree": 0, "too_close_to_tell": 1}, "mean_difference": 0.35, "mean_absolute_difference_as_percent_of_the_mean_size": 3.6, "mean_absolute_difference_in_changes_between_members_as_percent_of_their_mean_size": null}, "RPBE against r2SCAN": {"on_each_member's_sign": {"agree": 2, "disagree": 0}, "on_each_pair's_order": {"agree": 0, "disagree": 0, "too_close_to_tell": 1}, "mean_difference": 0.05, "mean_absolute_difference_as_percent_of_the_mean_size": 0.5, "mean_absolute_difference_in_changes_between_members_as_percent_of_their_mean_size": null}}}]}